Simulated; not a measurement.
{"series": "Selective deposition: Mo(cht)(CO)₃ [tricarbonyl(cycloheptatriene)molybdenum] on a layer of EtOH [ethanol] on each surface", "what_changes": "the surface", "about": "These values are gathered from the members' own records, and the series may have further members that aren't given here. A pair of members is compared in the methods that have both. The methods disagree on it if two put it in opposite orders, each by more than any stated margin, and it's otherwise too close to tell if one is within that margin. Signs are counted likewise. A percentage is null where the mean size is within the margin. Agreement between methods doesn't show that they're right.", "quantities": [{"quantity": "the whole precursor's adsorption energy on the full layer, in eV", "methods_and_checks": ["Plane-wave PAW DFT on slabs in the DFT code. Learned potentials proposed the structures, r²SCAN+rVV10 converged them, and any other method is a single point on those. Energies have no zero-point terms. Each member has the fastest of its searched reactions, by transition-state theory at 250 °C and 10 Pa, so the sort can change along the series. A product can fall back until its by-product leaves, or until a further step uses it up, which is assumed to take a second. An H atom that splits off an arriving molecule on a metal is assumed not to return. The layer is one packing in a small periodic cell, on an ideal slab, and a missing molecule repeats in every cell. A real layer has a range of gaps, and boundaries and dirt, and can spread aside to make room. A co-reactant can also change it, as by hydrolysing a silane's remaining ligands. So these numbers don't say whether a real film grows. No barrier in a layer has been checked against a measurement. Forty cases on layers were searched again, from another seed and with twice the effort. In r²SCAN+rVV10, 76 bound states moved by 0.06 eV on average (5% of the binding), and three were lower by 0.2 to 0.9 eV. 126 reactions' tops moved by 0.15 eV (13% of their mean distance from the gas's level): 12 were lower by 0.2 to 1.3 eV, and 14 higher by 0.2 to 1.0. So the fastest rate at 250 °C moved over a hundredfold on 17 of 75 faces. Both searches share their potentials and their rules for sites, and can miss the same path. These are calculated steps on ideal slabs, and no forecast of whether or where a film grows, even where the methods agree. A rule that we built on such steps called 22 of 50 published cases of selective deposition rightly (44%), where always saying “no selectivity” gets 25."], "members": [{"member": "amorphous Al₂O₃ with 7.2 OH per nm²", "r²SCAN+rVV10": -0.68, "rev-vdW-DF2": -0.56, "optB88-vdW": -0.86, "HSE06-D3(BJ)": -0.66, "ωB97M-V": -0.77}, {"member": "bare W(110)", "r²SCAN+rVV10": -0.63, "rev-vdW-DF2": -0.52, "optB88-vdW": -0.74}]}, {"quantity": "the energy of the fastest reaction's top on the full layer, from the reactants, in eV", "methods_and_checks": ["Plane-wave PAW DFT on slabs in the DFT code. Learned potentials proposed the structures, r²SCAN+rVV10 converged them, and any other method is a single point on those. Energies have no zero-point terms. Each member has the fastest of its searched reactions, by transition-state theory at 250 °C and 10 Pa, so the sort can change along the series. A product can fall back until its by-product leaves, or until a further step uses it up, which is assumed to take a second. An H atom that splits off an arriving molecule on a metal is assumed not to return. The layer is one packing in a small periodic cell, on an ideal slab, and a missing molecule repeats in every cell. A real layer has a range of gaps, and boundaries and dirt, and can spread aside to make room. A co-reactant can also change it, as by hydrolysing a silane's remaining ligands. So these numbers don't say whether a real film grows. No barrier in a layer has been checked against a measurement. Forty cases on layers were searched again, from another seed and with twice the effort. In r²SCAN+rVV10, 76 bound states moved by 0.06 eV on average (5% of the binding), and three were lower by 0.2 to 0.9 eV. 126 reactions' tops moved by 0.15 eV (13% of their mean distance from the gas's level): 12 were lower by 0.2 to 1.3 eV, and 14 higher by 0.2 to 1.0. So the fastest rate at 250 °C moved over a hundredfold on 17 of 75 faces. Both searches share their potentials and their rules for sites, and can miss the same path. These are calculated steps on ideal slabs, and no forecast of whether or where a film grows, even where the methods agree. A rule that we built on such steps called 22 of 50 published cases of selective deposition rightly (44%), where always saying “no selectivity” gets 25."], "members": [{"member": "amorphous Al₂O₃ with 7.2 OH per nm²", "note": "[C₂H₅O]* + Mo(cht)(CO)₃ → [C₂H₅O]Mo(cht)(CO)₂* + CO, where the inhibitor's group is in square brackets.", "r²SCAN+rVV10": 1.77, "rev-vdW-DF2": 2.07, "optB88-vdW": 1.62, "HSE06-D3(BJ)": 1.89, "ωB97M-V": 1.51}, {"member": "bare W(110)", "note": "Mo(cht)(CO)₃ → C₁₀H₇MoO₃* + H*, by C–H scission. Its product has a MoC₁₀H₇O₃ with no bond to the face or the layer. Whether that would stay wasn't calculated. Somewhere on its path inhibitors have moved across the face, with no barrier calculated for that.", "r²SCAN+rVV10": 2.54, "rev-vdW-DF2": 2.81, "optB88-vdW": 2.57}]}, {"quantity": "the whole precursor's adsorption energy on the layer with one molecule missing, in eV", "methods_and_checks": ["Plane-wave PAW DFT on slabs in the DFT code. Learned potentials proposed the structures, r²SCAN+rVV10 converged them, and any other method is a single point on those. Energies have no zero-point terms. Each member has the fastest of its searched reactions, by transition-state theory at 250 °C and 10 Pa, so the sort can change along the series. A product can fall back until its by-product leaves, or until a further step uses it up, which is assumed to take a second. An H atom that splits off an arriving molecule on a metal is assumed not to return. The layer is one packing in a small periodic cell, on an ideal slab, and a missing molecule repeats in every cell. A real layer has a range of gaps, and boundaries and dirt, and can spread aside to make room. A co-reactant can also change it, as by hydrolysing a silane's remaining ligands. So these numbers don't say whether a real film grows. No barrier in a layer has been checked against a measurement. Forty cases on layers were searched again, from another seed and with twice the effort. In r²SCAN+rVV10, 76 bound states moved by 0.06 eV on average (5% of the binding), and three were lower by 0.2 to 0.9 eV. 126 reactions' tops moved by 0.15 eV (13% of their mean distance from the gas's level): 12 were lower by 0.2 to 1.3 eV, and 14 higher by 0.2 to 1.0. So the fastest rate at 250 °C moved over a hundredfold on 17 of 75 faces. Both searches share their potentials and their rules for sites, and can miss the same path. These are calculated steps on ideal slabs, and no forecast of whether or where a film grows, even where the methods agree. A rule that we built on such steps called 22 of 50 published cases of selective deposition rightly (44%), where always saying “no selectivity” gets 25."], "members": [{"member": "amorphous Al₂O₃ with 7.2 OH per nm²", "r²SCAN+rVV10": -0.96, "rev-vdW-DF2": -0.84, "optB88-vdW": -1.17, "HSE06-D3(BJ)": -0.95, "ωB97M-V": -1.02}, {"member": "bare W(110)", "note": "It binds more strongly beyond a barrier to its entry.", "r²SCAN+rVV10": -0.53, "rev-vdW-DF2": -0.33, "optB88-vdW": -0.52}]}, {"quantity": "the energy of the fastest reaction's top on the layer with one molecule missing, from the reactants, in eV", "methods_and_checks": ["Plane-wave PAW DFT on slabs in the DFT code. Learned potentials proposed the structures, r²SCAN+rVV10 converged them, and any other method is a single point on those. Energies have no zero-point terms. Each member has the fastest of its searched reactions, by transition-state theory at 250 °C and 10 Pa, so the sort can change along the series. A product can fall back until its by-product leaves, or until a further step uses it up, which is assumed to take a second. An H atom that splits off an arriving molecule on a metal is assumed not to return. The layer is one packing in a small periodic cell, on an ideal slab, and a missing molecule repeats in every cell. A real layer has a range of gaps, and boundaries and dirt, and can spread aside to make room. A co-reactant can also change it, as by hydrolysing a silane's remaining ligands. So these numbers don't say whether a real film grows. No barrier in a layer has been checked against a measurement. Forty cases on layers were searched again, from another seed and with twice the effort. In r²SCAN+rVV10, 76 bound states moved by 0.06 eV on average (5% of the binding), and three were lower by 0.2 to 0.9 eV. 126 reactions' tops moved by 0.15 eV (13% of their mean distance from the gas's level): 12 were lower by 0.2 to 1.3 eV, and 14 higher by 0.2 to 1.0. So the fastest rate at 250 °C moved over a hundredfold on 17 of 75 faces. Both searches share their potentials and their rules for sites, and can miss the same path. These are calculated steps on ideal slabs, and no forecast of whether or where a film grows, even where the methods agree. A rule that we built on such steps called 22 of 50 published cases of selective deposition rightly (44%), where always saying “no selectivity” gets 25."], "members": [{"member": "amorphous Al₂O₃ with 7.2 OH per nm²", "note": "[C₂H₅O]* + Mo(cht)(CO)₃ → [C₂H₅O]Mo(cht)(CO)₂* + CO, where the inhibitor's group is in square brackets. Its top is a constrained structure, and no saddle.", "rev-vdW-DF2": 0.69, "optB88-vdW": 0.25, "HSE06-D3(BJ)": 0.39, "ωB97M-V": 0.12}, {"member": "bare W(110)", "note": "Mo(cht)(CO)₃ → C₁₀H₇MoO₃* + H*, by C–H scission. Somewhere on its path inhibitors have moved across the face, with no barrier calculated for that.", "r²SCAN+rVV10": 0.92, "rev-vdW-DF2": 1.38, "optB88-vdW": 1.21}]}]}